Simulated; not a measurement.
{"material": "amorphous Si₅₄Sr₃₇Y₉ oxynitride with 39% N", "family": "silicate, aluminate and oxynitride glasses", "design": {"Al": 0, "Mg": 0, "Sr": 37, "La": 0, "Y": 9, "Sc": 0, "Ta": 0, "Ti": 0, "nitrogen": 39}, "nominal_atomic_percent": {"Si": 23.21, "Sr": 15.9, "Y": 3.87, "O": 34.78, "N": 22.24}, "method": "One small cell of this glass, which a learned potential quenched from the melt. r²SCAN in the DFT code relaxed the atoms without spin, in a cell whose volume the potential had set, and HSE06 was run on the result. A gap lies between a cell's highest filled and lowest empty levels at Γ, so tail and defect states count. The formation energy is from the elements' crystals and O₂ and N₂ molecules, with no correction. The quench is many orders of magnitude faster than any real melt's, and the glass has no hydrogen or pores, so a deposited film may be denser or lighter. This composition may crystallise, unmix or lose nitrogen when it is really melted.", "check_against_measurements": "None of these values has been checked against measurements.", "atoms_in_the_cell": {"N": 17, "O": 27, "Si": 18, "Sr": 12, "Y": 3}, "shows_crystalline_order": false, "formation_energy_ev_per_atom": -2.391, "r2scan_gap_ev": 3.003, "hse06_gap_ev": 3.846, "relaxation": {"converged": true, "steps": 15, "energy_change_ev": -0.172, "largest_force_left_ev_per_angstrom": 0.025}, "structure_from_the_learned_potential": {"cubic_cell_side_angstrom": 10.366, "positions_angstrom": {"N": [[5.22, 0.593, 1.792], [5.506, 8.111, 2.639], [9.355, 2.869, 9.539], [3.798, 4.475, 7.814], [7.53, 0.585, 6.023], [8.241, 7.432, 2.773], [0.013, 0.897, 5.244], [0.679, 3.721, 0.885], [8.219, 7.681, 7.544], [9.476, 10.18, 7.691], [7.583, 10.178, 3.165], [6.679, 7.342, 5.184], [1.871, 3.064, 6.075], [1.068, 5.238, 7.676], [1.933, 2.633, 8.801], [4.086, 1.814, 7.088], [9.218, 8.775, 5.113]], "O": [[1.616, 7.045, 1.278], [6.65, 2.313, 3.967], [2.662, 0.037, 2.214], [0.044, 3.398, 4.184], [3.49, 2.753, 2.047], [5.146, 9.219, 9.94], [6.249, 5.516, 3.168], [8.373, 3.269, 1.753], [5.409, 10.327, 4.363], [2.618, 10.292, 8.23], [6.474, 3.434, 7.539], [4.563, 3.539, 5.47], [4.35, 5.31, 0.132], [2.313, 7.272, 6.292], [0.712, 0.985, 0.257], [6.732, 0.992, 9.772], [10.068, 9.306, 2.428], [4.112, 1.341, 9.823], [5.504, 6.556, 8.416], [9.048, 6.005, 5.594], [9.375, 3.084, 6.589], [9.082, 8.581, 9.98], [0.609, 7.944, 8.26], [3.245, 1.446, 4.23], [8.841, 5.451, 0.228], [2.842, 5.692, 3.491], [2.921, 6.873, 8.863]], "Si": [[3.144, 1.409, 8.492], [1.702, 6.781, 7.751], [5.893, 9.724, 2.874], [4.938, 3.34, 7.14], [2.084, 3.906, 7.644], [9.331, 3.901, 0.598], [6.869, 0.828, 4.501], [0.193, 2.547, 5.59], [3.715, 1.223, 2.553], [0.656, 2.49, 9.979], [6.681, 7.088, 3.466], [3.368, 2.356, 5.566], [5.338, 0.39, 0.023], [4.196, 5.769, 8.918], [9.364, 8.619, 8.345], [9.128, 10.327, 5.992], [8.269, 7.429, 5.843], [8.804, 8.935, 3.415]], "Sr": [[5.913, 8.817, 7.375], [8.716, 0.484, 0.729], [2.209, 9.244, 10.29], [0.727, 1.499, 2.74], [1.529, 9.62, 6.33], [4.527, 5.926, 5.248], [8.101, 4.153, 4.245], [8.837, 5.136, 7.981], [2.927, 8.079, 3.02], [0.951, 5.493, 4.995], [5.921, 3.411, 1.795], [6.364, 7.168, 0.323]], "Y": [[9.846, 7.228, 1.172], [8.0, 1.82, 7.975], [2.543, 4.887, 1.511]]}}, "structure_relaxed_by_dft": {"cubic_cell_side_angstrom": 10.366, "positions_angstrom": {"N": [[5.168, 0.551, 1.825], [5.481, 8.081, 2.658], [9.344, 2.895, 9.537], [3.81, 4.486, 7.82], [7.533, 0.6, 6.014], [8.219, 7.421, 2.75], [0.009, 0.899, 5.215], [0.648, 3.802, 0.891], [8.265, 7.657, 7.534], [9.517, 10.184, 7.653], [7.566, 10.156, 3.166], [6.692, 7.284, 5.181], [1.872, 3.056, 6.092], [1.091, 5.246, 7.664], [1.941, 2.64, 8.837], [4.078, 1.816, 7.137], [9.203, 8.767, 5.087]], "O": [[1.581, 7.027, 1.273], [6.618, 2.299, 3.941], [2.586, 0.049, 2.242], [0.055, 3.41, 4.21], [3.464, 2.731, 2.034], [5.536, 9.284, 9.915], [6.245, 5.501, 3.101], [8.409, 3.212, 1.782], [5.412, 10.282, 4.391], [2.553, 10.288, 8.276], [6.484, 3.467, 7.517], [4.58, 3.509, 5.495], [4.354, 5.32, 0.133], [2.396, 7.26, 6.262], [0.657, 1.072, 0.296], [6.704, 1.278, 9.911], [10.055, 9.294, 2.38], [4.084, 1.26, 9.859], [5.517, 6.557, 8.445], [9.09, 5.994, 5.573], [9.39, 3.078, 6.603], [9.289, 8.613, 9.945], [0.657, 7.95, 8.144], [3.259, 1.449, 4.247], [8.722, 5.431, 0.248], [2.851, 5.724, 3.477], [2.936, 6.867, 8.867]], "Si": [[3.13, 1.386, 8.537], [1.762, 6.782, 7.72], [5.879, 9.695, 2.891], [4.943, 3.336, 7.161], [2.097, 3.903, 7.661], [9.286, 3.903, 0.604], [6.845, 0.827, 4.501], [0.186, 2.537, 5.596], [3.671, 1.209, 2.547], [0.64, 2.562, 9.991], [6.673, 7.053, 3.463], [3.37, 2.355, 5.583], [5.394, 0.44, 0.056], [4.204, 5.781, 8.927], [9.417, 8.619, 8.292], [9.121, 10.323, 5.961], [8.293, 7.398, 5.827], [8.804, 8.922, 3.382]], "Sr": [[5.959, 8.761, 7.362], [8.672, 0.475, 0.718], [1.813, 9.344, 10.307], [0.655, 1.565, 2.742], [1.529, 9.627, 6.336], [4.519, 5.892, 5.232], [8.089, 4.133, 4.258], [8.882, 5.138, 7.968], [2.889, 8.072, 2.968], [0.977, 5.487, 4.994], [5.957, 3.324, 1.763], [6.338, 7.085, 0.375]], "Y": [[9.817, 7.166, 1.157], [8.013, 1.856, 7.959], [2.556, 4.895, 1.507]]}}, "run_times": ["a learned potential's quench at 7 K/ps in LAMMPS, 4 melts to a run, 4 runs (398 to 400 atoms): 4,088 to 4,334 s each on 4 vCPUs (AMD EPYC).", "a learned potential's quench of 6 small cells in LAMMPS (77 atoms): 294 s on 4 vCPUs (AMD EPYC).", "r²SCAN relaxation, 6 runs (77 to 83 atoms): 40 to 76 s each on 16 vCPUs (Intel Xeon).", "r²SCAN single point, 6 runs (77 to 83 atoms): 10 to 28 s each on 16 vCPUs (Intel Xeon).", "HSE06 single point, 6 runs (77 to 83 atoms): 19 to 35 s each on 16 vCPUs (Intel Xeon)."]}